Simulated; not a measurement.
{"material": "P-4m2 AlInP₂(001) [zincblende (100)] on I4/mcm SrS₂(112)", "family": "junctions of semiconductors and insulators", "design": {"substrate": "SrS2", "film": "AlInP2", "fit": 1}, "method": "One abrupt interface between two stoichiometric slabs in vacuum, at 0 K, with the film strained to the substrate. Indices are on the axes of each space group's standard setting. Each crystal was relaxed beforehand in r²SCAN+rVV10 in VASP. The learned potential PET-MAD ranked its faces and endings, and with D3 chose the arrangement, and but for magnetic metals and some other magnets set the film's thinning and inner displacements and each slab's far face, which DFT holds as they are. r²SCAN+rVV10 in our DFT code (PAW, 480 eV, dipole correction) relaxed up to 6 Å on each side of the interface, and the same atoms of each slab alone, for up to three pairs of endings. The values are those of the pair with the highest work of separation less the cost of its two cuts, which is the potential's less what the bare slabs gain in DFT. Band edges are those of the unstrained bulk crystals in HSE06, plus any spin–orbit shift from r²SCAN in VASP, lined up by the atoms' potentials in each slab's middle, and followed to the interface along any field there.", "check_against_measurements": {"summary": "The valence offsets were compared with published measurements on 103 pairs, whatever face was measured, and the conduction offsets on 40, many of them derived from measured gaps. They were 0.91 and 0.93 eV off (root mean square). Half of the valence offsets were within 0.38 eV, but 19 missed by over 1 eV, and the worst by 3.9 eV. Sorted afterwards, those with a face that is said to be made neutral by a partly filled plane, or with a warning of a field, did no better than predicting no change, and those with a gap of over 6 eV were about 1.2 eV off. The work and the dipole are unchecked. About a fifth of the library was added after this comparison: most of its magnets, ordered alloys and semimetals, every crystal of over 24 atoms, and those with Pr, Nd or a noble gas.", "properties": {"valence offset": {"bar": "missed, with a mean error in a change of 0.92 eV, against a bar of 0.35 and 1.76 for predicting no change", "least_change_taken_as_resolved": "0.95 eV"}, "conduction offset": {"bar": "missed, with a mean error in a change of 0.70 eV, against a bar of 0.35 and 1.42 for predicting no change", "least_change_taken_as_resolved": "0.95 eV"}}}, "warnings": ["Under this face, AlInP₂'s ordered cell has planes with unlike shares of In and Al, where a random alloy's are alike. So its bare levels and the values belong to this ordering and ending, and needn't be the alloy's.", "AlInP₂ is a small ordered cell, which stands for a crystal whose mixed atoms are usually disordered. Its gap and band edges may differ from a random one's by a few tenths of an eV.", "Nothing tests how far the two crystals would react in time, or whether this interface could be grown. Other faces, endings or oxygen contents can give very different values."], "caution": "Some of these results are doubtful; see the notes after them.", "substrate": {"formula": "SrS2", "space_group": "I4/mcm", "lattice_lengths_A": [6.103, 6.103, 7.635], "face": "(112)", "cells_in_the_ending": 1, "outer_planes_before_relaxing": "S, Sr₂S₂ at 0.7 Å, S at 1.4 Å, S at 2.9 Å", "on_the_relaxed_bare_face": "each element's outermost atom lies at a depth of 0.0 Å for S and 0.8 Å for Sr", "hse06_gap_eV": 2.38, "r2scan_rvv10_gap_without_spin_orbit_coupling_eV": 1.68, "spin_orbit_coupling_included": true, "bare_ionisation_energy_eV": 4.36, "bare_electron_affinity_eV": 1.98}, "film": {"formula": "AlInP2", "space_group": "P-4m2", "lattice_lengths_A": [4.0, 4.0, 5.688], "face": "(001)", "cells_in_the_ending": 2, "outer_planes_before_relaxing": "In, P₂ at 1.5 Å, Al₂ at 2.8 Å", "on_the_relaxed_bare_face": "each element's outermost atom lies at a depth of 0.0 Å for In, 0.3 Å for P and 1.7 Å for Al", "note": "The lattice lengths are the unstrained crystal's, and the bare levels the strained film's.", "hse06_gap_eV": 2.19, "r2scan_rvv10_gap_without_spin_orbit_coupling_eV": 1.84, "spin_orbit_coupling_included": true, "bare_ionisation_energy_eV": 5.37, "bare_electron_affinity_eV": 3.18}, "fit": "6 cells of AlInP₂(001) on 2 of SrS₂(112), with [1-10] along [11-1], in 99.5 Å² and 180 atoms; the film is strained by +1.9% and +1.7% in the plane and −2.0% along its normal", "values": {"valence_offset_eV": -0.1, "conduction_offset_eV": -0.29, "work_of_separation_J_per_m2": 0.92, "shortest_distance_across_A": 2.52, "interface_dipole_eV": 0.91, "alignment": "between types I and II, as the two valence edges are nearly level"}, "standard_errors": {}, "definitions": {"valence_offset_eV": "The film's valence edge less the substrate's.", "conduction_offset_eV": "The film's conduction edge less the substrate's.", "work_of_separation_J_per_m2": "The energy to part the interface into two relaxed slabs, with the film still strained.", "shortest_distance_across_A": "The shortest distance between an atom of the substrate and one of the film.", "interface_dipole_eV": "How far joining raises the film's levels against the substrate's, from where a common vacuum level puts them."}, "search": ["the learned potential PET-MAD, with D3's dispersion, relaxed 32 placings, and has a work of separation of 0.93 J/m² for this one", "SrS₂ ends, before relaxing and in one cell of its face, in S, Sr₂S₂ at 0.7 Å, S at 1.4 Å, S at 2.9 Å", "AlInP₂(001) is made neutral by a partly filled outer plane, and ends, before relaxing and in 2 cells of its face, in In, P₂ at 1.5 Å, Al₂ at 2.8 Å", "AlInP₂'s indices are on its ordered cell's axes, and its (001) is the (100) face of its parent zincblende"], "other_endings": [], "bonding": "shortest distance across 2.52 Å (In–S, the film's atom first); contacts within 1.17 times their covalent radii and 0.7 Å of both atoms' shortest: In–S 4.0 per nm² at 2.52–2.74 Å, P–Sr 5.0 per nm² at 3.20–3.52 Å", "structure": {"cell_A": [[5.762, 0.0, 0.0], [0.0, 17.261, 0.0], [0.0, 0.0, 53.76]], "symbols": "S Sr Sr S S S S Sr Sr S S S S Sr Sr S S S S Sr Sr S S S S Sr Sr S S S S Sr Sr S S S S Sr Sr S S S S Sr Sr S S S S Sr Sr S S S S Sr Sr S S S S Sr Sr S S S S Sr Sr S S S S Sr Sr S S S S Sr Sr S S S In P P Al Al P P In In P P Al Al P P In In P P Al Al P P In In P P Al Al P P In In P P Al Al P P In In P P Al Al P P In In P P Al Al P P In In P P Al Al P P In In P P Al Al P P In In P P Al Al P P In In P P Al Al P P In In P P Al Al P P In", "substrate_atoms": 84, "positions_from_the_learned_potential_A": [[4.64, 6.47, 6.54], [0.78, 17.23, 7.36], [0.79, 4.35, 7.36], [3.7, 1.1, 7.27], [3.71, 3.22, 7.27], [3.04, 6.48, 7.91], [1.26, 2.16, 9.44], [3.38, 4.31, 10.12], [3.39, 0.01, 10.12], [0.51, 5.42, 10.15], [0.52, 7.53, 10.15], [5.45, 2.16, 10.85], [3.81, 6.47, 12.3], [0.14, 0.0, 13.0], [0.14, 4.32, 13.0], [3.02, 1.11, 13.0], [3.02, 3.21, 13.0], [2.23, 6.47, 13.69], [0.58, 2.16, 15.16], [2.67, 4.32, 15.86], [2.67, 0.0, 15.86], [5.55, 5.42, 15.86], [5.55, 7.52, 15.86], [4.76, 2.16, 16.55], [3.11, 6.47, 18.02], [5.2, 0.0, 18.72], [5.2, 4.32, 18.72], [2.32, 1.11, 18.72], [2.32, 3.21, 18.72], [1.53, 6.47, 19.41], [5.64, 2.16, 20.87], [1.98, 4.32, 21.5], [1.99, 0.02, 21.53], [4.85, 5.4, 21.6], [4.85, 7.5, 21.64], [4.08, 2.16, 22.28], [2.33, 6.41, 23.69], [4.45, 0.12, 24.55], [4.46, 4.27, 24.44], [1.52, 1.13, 24.35], [1.62, 3.2, 24.26], [0.69, 6.36, 25.0], [4.64, 15.1, 6.54], [0.78, 8.6, 7.36], [0.79, 12.98, 7.36], [3.7, 9.73, 7.27], [3.71, 11.85, 7.27], [3.04, 15.11, 7.91], [1.26, 10.79, 9.44], [3.38, 12.94, 10.12], [3.39, 8.64, 10.12], [0.51, 14.05, 10.15], [0.52, 16.16, 10.15], [5.45, 10.79, 10.85], [3.81, 15.1, 12.3], [0.14, 8.63, 13.0], [0.14, 12.95, 13.0], [3.02, 9.74, 13.0], [3.02, 11.84, 13.0], [2.23, 15.1, 13.69], [0.58, 10.79, 15.16], [2.67, 12.95, 15.86], [2.67, 8.63, 15.86], [5.55, 14.05, 15.86], [5.55, 16.16, 15.86], [4.76, 10.79, 16.55], [3.11, 15.1, 18.02], [5.2, 8.63, 18.72], [5.2, 12.95, 18.72], [2.32, 9.74, 18.72], [2.32, 11.84, 18.72], [1.53, 15.1, 19.41], [5.61, 10.77, 20.95], [2.0, 12.93, 21.56], [1.98, 8.62, 21.55], [4.9, 14.03, 21.6], [4.89, 16.15, 21.59], [4.07, 10.73, 22.4], [2.55, 15.17, 23.57], [4.46, 8.48, 24.57], [4.37, 12.92, 24.69], [1.56, 9.76, 24.36], [1.39, 11.87, 24.36], [0.81, 15.09, 24.73], [4.33, 7.09, 47.22], [2.67, 3.01, 46.94], [0.24, 5.43, 46.95], [1.46, 7.09, 45.61], [4.34, 4.21, 45.61], [2.91, 5.66, 44.32], [0.01, 2.76, 44.32], [4.34, 7.09, 42.8], [1.46, 4.21, 42.8], [2.9, 2.78, 41.28], [0.01, 5.65, 41.28], [1.46, 7.09, 40.02], [4.34, 4.21, 40.02], [2.9, 5.65, 38.75], [0.02, 2.77, 38.75], [4.34, 7.09, 37.23], [1.46, 4.21, 37.23], [2.9, 2.78, 35.71], [0.01, 5.65, 35.71], [1.46, 7.09, 34.44], [4.34, 4.21, 34.44], [2.9, 5.65, 33.18], [0.02, 2.77, 33.18], [4.36, 7.08, 31.6], [1.46, 4.21, 31.65], [2.87, 2.8, 30.09], [0.07, 5.63, 30.1], [1.49, 7.07, 28.78], [4.35, 4.22, 28.82], [3.2, 5.83, 27.47], [5.54, 2.66, 27.42], [1.43, 4.33, 26.68], [4.33, 1.33, 47.22], [2.67, 14.52, 46.94], [0.24, 16.94, 46.95], [1.46, 1.34, 45.61], [4.34, 15.72, 45.61], [2.91, 17.17, 44.32], [0.01, 14.27, 44.32], [4.34, 1.34, 42.8], [1.46, 15.72, 42.8], [2.9, 14.28, 41.28], [0.01, 17.16, 41.28], [1.46, 1.34, 40.02], [4.34, 15.72, 40.02], [2.9, 17.16, 38.75], [0.02, 14.28, 38.75], [4.34, 1.34, 37.23], [1.46, 15.72, 37.23], [2.9, 14.28, 35.71], [0.01, 17.16, 35.71], [1.46, 1.34, 34.44], [4.34, 15.72, 34.44], [2.9, 17.16, 33.18], [0.02, 14.28, 33.18], [4.32, 1.36, 31.61], [1.42, 15.76, 31.68], [2.84, 14.3, 30.19], [0.05, 17.2, 30.11], [1.44, 1.39, 28.74], [4.3, 15.73, 28.96], [3.12, 0.02, 27.54], [5.46, 14.03, 27.71], [1.42, 15.62, 27.09], [4.33, 12.84, 47.22], [2.67, 8.76, 46.94], [0.24, 11.18, 46.95], [1.46, 12.85, 45.61], [4.34, 9.97, 45.61], [2.91, 11.42, 44.32], [0.01, 8.52, 44.32], [4.34, 12.84, 42.8], [1.46, 9.97, 42.8], [2.9, 8.53, 41.28], [0.01, 11.41, 41.28], [1.46, 12.84, 40.02], [4.34, 9.97, 40.02], [2.9, 11.41, 38.75], [0.02, 8.53, 38.75], [4.34, 12.84, 37.23], [1.46, 9.97, 37.23], [2.9, 8.53, 35.71], [0.01, 11.41, 35.71], [1.46, 12.84, 34.44], [4.34, 9.97, 34.44], [2.9, 11.41, 33.18], [0.02, 8.53, 33.18], [4.33, 12.85, 31.65], [1.48, 9.94, 31.68], [2.87, 8.53, 30.12], [0.06, 11.39, 30.2], [1.44, 12.83, 28.9], [4.34, 10.01, 28.93], [3.15, 11.62, 27.57], [5.53, 8.41, 27.6], [1.49, 9.97, 26.95]], "relaxed_positions_A": [[4.64, 6.47, 6.54], [0.78, 17.23, 7.36], [0.79, 4.35, 7.36], [3.7, 1.1, 7.27], [3.71, 3.22, 7.27], [3.04, 6.48, 7.91], [1.26, 2.16, 9.44], [3.38, 4.31, 10.12], [3.39, 0.01, 10.12], [0.51, 5.42, 10.15], [0.52, 7.53, 10.15], [5.45, 2.16, 10.85], [3.81, 6.47, 12.3], [0.14, 0.0, 13.0], [0.14, 4.32, 13.0], [3.02, 1.11, 13.0], [3.02, 3.21, 13.0], [2.23, 6.47, 13.69], [0.58, 2.16, 15.16], [2.67, 4.32, 15.86], [2.67, 0.0, 15.86], [5.55, 5.42, 15.86], [5.55, 7.52, 15.86], [4.76, 2.16, 16.55], [3.11, 6.47, 18.02], [5.2, 0.0, 18.72], [5.2, 4.32, 18.72], [2.32, 1.11, 18.72], [2.32, 3.21, 18.72], [1.53, 6.47, 19.41], [5.65, 2.16, 20.87], [1.99, 4.32, 21.51], [1.99, 0.01, 21.55], [4.85, 5.4, 21.59], [4.84, 7.51, 21.62], [4.08, 2.17, 22.28], [2.34, 6.41, 23.68], [4.46, 0.14, 24.57], [4.47, 4.27, 24.47], [1.53, 1.12, 24.36], [1.63, 3.2, 24.25], [0.7, 6.37, 25.0], [4.64, 15.1, 6.54], [0.78, 8.6, 7.36], [0.79, 12.98, 7.36], [3.7, 9.73, 7.27], [3.71, 11.85, 7.27], [3.04, 15.11, 7.91], [1.26, 10.79, 9.44], [3.38, 12.94, 10.12], [3.39, 8.64, 10.12], [0.51, 14.05, 10.15], [0.52, 16.16, 10.15], [5.45, 10.79, 10.85], [3.81, 15.1, 12.3], [0.14, 8.63, 13.0], [0.14, 12.95, 13.0], [3.02, 9.74, 13.0], [3.02, 11.84, 13.0], [2.23, 15.1, 13.69], [0.58, 10.79, 15.16], [2.67, 12.95, 15.86], [2.67, 8.63, 15.86], [5.55, 14.05, 15.86], [5.55, 16.16, 15.86], [4.76, 10.79, 16.55], [3.11, 15.1, 18.02], [5.2, 8.63, 18.72], [5.2, 12.95, 18.72], [2.32, 9.74, 18.72], [2.32, 11.84, 18.72], [1.53, 15.1, 19.41], [5.6, 10.78, 20.95], [2.0, 12.93, 21.58], [1.98, 8.62, 21.55], [4.9, 14.04, 21.58], [4.89, 16.16, 21.57], [4.06, 10.73, 22.4], [2.57, 15.16, 23.56], [4.47, 8.48, 24.57], [4.35, 12.92, 24.76], [1.56, 9.75, 24.33], [1.37, 11.85, 24.38], [0.82, 15.07, 24.71], [4.32, 7.1, 47.21], [2.67, 3.02, 46.94], [0.24, 5.44, 46.94], [1.45, 7.1, 45.61], [4.34, 4.22, 45.61], [2.9, 5.67, 44.32], [0.0, 2.77, 44.32], [4.33, 7.1, 42.8], [1.45, 4.22, 42.8], [2.89, 2.78, 41.28], [0.01, 5.66, 41.28], [1.45, 7.1, 40.01], [4.33, 4.22, 40.01], [2.89, 5.66, 38.75], [0.01, 2.78, 38.75], [4.33, 7.1, 37.23], [1.45, 4.22, 37.23], [2.89, 2.78, 35.71], [0.01, 5.66, 35.71], [1.45, 7.1, 34.44], [4.33, 4.22, 34.44], [2.89, 5.66, 33.17], [0.01, 2.78, 33.17], [4.36, 7.08, 31.62], [1.46, 4.21, 31.65], [2.87, 2.8, 30.08], [0.06, 5.64, 30.09], [1.49, 7.07, 28.78], [4.35, 4.22, 28.82], [3.2, 5.83, 27.46], [5.53, 2.65, 27.4], [1.44, 4.33, 26.68], [4.32, 1.34, 47.21], [2.67, 14.52, 46.94], [0.24, 16.94, 46.94], [1.45, 1.35, 45.61], [4.34, 15.73, 45.61], [2.9, 17.18, 44.32], [0.0, 14.28, 44.32], [4.33, 1.34, 42.8], [1.45, 15.73, 42.8], [2.89, 14.29, 41.28], [0.01, 17.17, 41.28], [1.45, 1.34, 40.01], [4.33, 15.73, 40.01], [2.89, 17.17, 38.75], [0.01, 14.29, 38.75], [4.33, 1.34, 37.23], [1.45, 15.73, 37.23], [2.89, 14.29, 35.71], [0.01, 17.17, 35.71], [1.45, 1.34, 34.44], [4.33, 15.73, 34.44], [2.89, 17.17, 33.17], [0.01, 14.29, 33.17], [4.32, 1.36, 31.62], [1.42, 15.76, 31.68], [2.84, 14.3, 30.19], [0.05, 17.21, 30.1], [1.44, 1.39, 28.74], [4.31, 15.73, 28.96], [3.14, 0.03, 27.53], [5.46, 14.04, 27.7], [1.43, 15.64, 27.09], [4.32, 12.85, 47.21], [2.67, 8.77, 46.94], [0.24, 11.19, 46.94], [1.45, 12.85, 45.61], [4.34, 9.98, 45.61], [2.9, 11.43, 44.32], [0.0, 8.53, 44.32], [4.33, 12.85, 42.8], [1.45, 9.98, 42.8], [2.89, 8.54, 41.28], [0.01, 11.41, 41.28], [1.45, 12.85, 40.01], [4.33, 9.97, 40.01], [2.89, 11.41, 38.75], [0.01, 8.54, 38.75], [4.33, 12.85, 37.23], [1.45, 9.98, 37.23], [2.89, 8.54, 35.71], [0.01, 11.41, 35.71], [1.45, 12.85, 34.44], [4.33, 9.97, 34.44], [2.89, 11.41, 33.17], [0.01, 8.54, 33.17], [4.33, 12.86, 31.66], [1.47, 9.94, 31.68], [2.87, 8.52, 30.12], [0.05, 11.39, 30.19], [1.44, 12.83, 28.9], [4.34, 10.0, 28.94], [3.15, 11.62, 27.58], [5.52, 8.4, 27.59], [1.48, 9.99, 26.95]], "largest_force_eV_per_A": 0.051}, "notes_on_the_results": {"known_limit": "Our DFT code often warns that a k-mesh, which is shifted off Γ, lacks the crystal's symmetry. For 107 bulk crystals with that warning, the HSE06 gaps were within 0.1 eV of VASP's. Its effect on the slabs is untested. ", "warnings": ["AlInP₂'s bare levels, and so the dipole, are those of its partly filled plane, and may be far from a real surface's. So may the line-up, where the crystals hardly bond."]}, "run_times": ["structure search with the learned potential PET-MAD and D3 (180 atoms): 282 s on 16 vCPUs (Intel Xeon).", "r²SCAN+rVV10 potentials and edges of a bulk crystal in our DFT code, 2 runs (4 to 6 atoms): 5 s each on 16 vCPUs (AMD EPYC).", "HSE06 band edges of a bulk crystal in our DFT code, 2 runs (4 to 6 atoms): 7 to 10 s each on 16 vCPUs (AMD EPYC).", "r²SCAN+rVV10 relaxation of a slab in our DFT code, 3 runs (84 to 180 atoms): 119 to 380 s each on 16 vCPUs (Intel Xeon).", "r²SCAN+rVV10 single point of a slab in our DFT code, 3 runs (84 to 180 atoms): 92 to 253 s each on 16 vCPUs (Intel Xeon)."]}